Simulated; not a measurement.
{"property": "ideal shear strength", "host": "GeTe", "host_structure": "polar rhombohedral", "load": "shear on (1 1 -2 0) along [-1 1 0 1]", "series": ["Ideal strengths of polar rhombohedral GeTe", "The ideal strength of polar rhombohedral crystals in shear on (1 1 -2 0) along [-1 1 0 1]"], "definition": "The crystal's (1 1 -2 0) planes, whose normal is z, are sheared evenly towards [-1 1 0 1], which is x, with its atoms and the other five stresses relaxed. The ideal strength is the first peak of the true stress against the engineering strain, along a path that keeps the cell's periodicity and the symmetry that the load leaves. It is an upper bound for a crystal with no defects, and real ones usually fail far below it.", "method": "r²SCAN, PBEsol and RPBE each relaxed the crystal and followed its own path, in VASP 6.6.1 (a patched build), in a cell of 2 atoms with 5,832 k-points and Gaussian smearing of 0.1 eV. All values are from plane waves to 600 eV and the PAW datasets Ge_d_GW and Te (but Te_GW in HSE06). Stresses were corrected for the basis's Pulay stress. An optimiser of ours relaxed whatever the load's symmetry leaves free, until what was left should change the stress by about 1% or 0.02 GPa, though a point, even the peak, can be some 6% high where the crystal is about to give way. The highest point was then nudged, within that symmetry, and relaxed again more tightly. A fall of under 2% or 0.03 GPa isn't counted as a peak. The peak is the highest calculated point, so its strain can be off by half a step, and its stress can be about 2% low. HSE06 is a single point at r²SCAN's peak, on 125 k-points. Its stress is the slope of its energy along that path, with r²SCAN's change to the finer mesh added, so it only estimates its own peak. The runs had no spin, and at the highest stress a start from parallel moments found no lower state. r²SCAN's path was tested near its highest stress, and further back if it was unstable there. The test took the phonons by finite displacements (Phonopy), at the 16 wavevectors of a supercell of 32 atoms with 35 k-points, and long waves in every direction from the elastic constants under that stress. It misses instabilities at other wavevectors, and any that has healed by that strain. Wavevectors are in the conventional cell's reciprocal vectors. Gaps are those on the k-mesh. There is no spin–orbit coupling, zero-point motion or temperature.", "known_errors": "On the cases calculated so far, the main method missed its check against published measurements, most of them taken from abstracts or at second hand: a crystal's lowest limit in shear differed from the stress at an indenter's first pop-in by 38% (1.9 GPa) at the median of 22 crystals, and was the higher in 12, and the order was right in 83% of the pairs whose measurements differ by over 30%. In a sample of cases, a finer k-mesh with less smearing moved most peaks by under 1%, but several metals' by up to 7%. Where a curve pauses, the mesh can also decide whether that pause counts as the first peak, and so change the value severalfold. Single points in a second code, our DFT code, on the same structures gave most peak stresses within 2%, and all over 1 GPa within 6%. Where PBEsol's peak was estimated in the same way as HSE06's, as a test, it missed that functional's own by 1% at the median, but by over 10% in a few cases.", "doubts": ["Some of these results are doubtful; see the notes after them."], "peak_stress_GPa": {"r2SCAN": 2.72, "PBEsol": 3.89, "RPBE": 1.51, "HSE06": 2.98}, "agreement": "The methods span 2.38 GPa, or 86% of their mean size.", "strain_at_the_peak_percent": {"r2SCAN": 11.3, "PBEsol": 12.2, "RPBE": 10.5}, "how_the_path_ends": {"r2SCAN, PBEsol and RPBE": "The stress passes through a smooth peak."}, "earlier_instability": "In r²SCAN no tested phonon or long wave is clearly unstable at a strain of 10.5%, where the stress is 99% of its highest.", "peak_stress_over_modulus_under_this_load_r2SCAN": 0.072, "unstrained_crystal": {"space_group": "R3m (160)", "conventional_cell_to_which_the_indices_refer": {"r2SCAN": {"a_ang": 4.19, "c_ang": 11.051, "gamma": 120.0}, "PBEsol": {"a_ang": 4.164, "c_ang": 10.444, "gamma": 120.0}, "RPBE": {"a_ang": 4.261, "c_ang": 11.35, "gamma": 120.0}}, "modulus_under_this_load_from_the_elastic_constants_r2SCAN_GPa": 38, "the_same_from_a_parabola_through_the_path's_first_three_points_r2SCAN_GPa": 38, "structure_r2SCAN": {"cell_ang": [[2.415, 3.033, 2.095], [4.407, 0.0, 0.0], [2.415, 3.033, -2.095]], "atoms_ang": ["Ge 2.143 1.407 0.000", "Te 7.094 4.659 0.000"]}}, "path_r2SCAN": {"columns": ["strain_percent", "stress_GPa", "energy_meV_per_atom", "volume_change_percent", "strain_along_z_percent", "the_Ge–Te_bond_that_stretches_most_ang", "gap_eV"], "rows": ["0.0 | 0.0 | 0.0 | 0.0 | 0.0 | 3.297 | 0.59", "1.4 | 0.52 | 0.7 | 0.0 | 0.1 | 3.343 | 0.53", "3.5 | 1.26 | 4.0 | 0.3 | 0.4 | 3.421 | 0.44", "5.2 | 1.77 | 8.6 | 0.8 | 1.1 | 3.488 | 0.44", "5.7 | 1.91 | 9.3 | 1.3 | 6.0 | 3.51 | 0.32", "6.1 | 2.03 | 10.6 | 1.4 | 6.0 | 3.527 | 0.32", "7.0 | 2.22 | 13.7 | 1.9 | 6.7 | 3.571 | 0.3", "8.8 | 2.53 | 20.5 | 2.9 | 7.8 | 3.654 | 0.26", "10.5 | 2.7 | 28.2 | 4.1 | 9.4 | 3.744 | 0.19", "11.3 | 2.72 | 31.9 | 4.6 | 10.3 | 3.79 | 0.15", "12.2 | 2.7 | 36.0 | 5.3 | 11.3 | 3.842 | 0.11", "14.0 | 2.55 | 43.4 | 6.9 | 13.6 | 3.951 | 0.04"]}, "tests_of_stability_r2SCAN": {"columns": ["strain_percent", "lowest_phonon", "stiffness_of_the_softest_long_wave_GPa"], "rows": ["10.5 | 0.88 THz at q = (0.25, 0, 1) | 1.1"]}, "path_PBEsol_strain_percent_and_stress_GPa": "0.0 0.0; 1.4 0.81; 2.4 1.34; 3.5 1.92; 3.9 2.17; 4.4 2.33; 5.2 2.71; 7.0 3.28; 10.5 3.8; 12.2 3.89; 14.0 3.85; 17.5 3.5", "path_RPBE_strain_percent_and_stress_GPa": "0.0 0.0; 1.4 0.33; 3.5 0.79; 5.2 1.08; 6.1 1.18; 6.6 1.28; 7.0 1.33; 8.8 1.47; 10.5 1.51; 12.2 1.45; 14.0 1.13", "at_the_highest_stress_r2SCAN": {"space_group": "P1 (1)", "stresses_xx_yy_zz_yz_xz_xy_GPa_tension_positive": [0.0, 0.0, 0.0, 0.0, 2.72, 0.0], "bonds_in_the_cell_with_their_lengths_unstrained_and_here_ang": ["1 Ge–Te: 3.30 to 3.79", "1 Ge–Te: 2.82 to 3.22", "1 Ge–Te: 3.30 to 3.33", "1 Ge–Te: 2.82 to 2.83", "1 Ge–Te: 2.82 to 2.80", "1 Ge–Te: 3.30 to 2.80"], "structure": {"cell_ang": [[2.461, 3.272, 2.31], [4.175, 0.0, 0.0], [1.986, 2.803, -2.31]], "atoms_ang": ["Ge 2.036 1.398 -0.220", "Te 6.586 4.677 0.220"]}}, "gaps_there_on_HSE06's_mesh_eV": {"HSE06": 0.54, "r2SCAN": 0.36}, "notes_on_the_results": {"doubts": ["HSE06's estimate is rough, since on its coarser k-mesh the same estimate of r²SCAN's own stress is 8% off.", "In r²SCAN the structure changes abruptly, or the stress dips, just past 5.2% strain and 1.77 GPa, so its highest stress may be another form's.", "In RPBE the structure changes abruptly, or the stress dips, just past 6.1% strain and 1.18 GPa, so its highest stress may be another form's."]}, "run_times": ["r²SCAN relaxation of the crystal, in VASP (2 atoms): 570 s on 16 vCPUs (AMD EPYC).", "r²SCAN relaxations along the path, in VASP, 10 runs (2 atoms): 1,279 to 5,633 s each on 16 vCPUs (AMD EPYC).", "r²SCAN single point at the peak, and a trial of moments, in VASP (2 atoms): 1,660 s on 16 vCPUs (AMD EPYC).", "HSE06 single point at the peak, in VASP (2 atoms): 356 s on 32 vCPUs (AMD EPYC).", "r²SCAN single point at the peak, in VASP (2 atoms): 26 s on 16 vCPUs (AMD EPYC).", "r²SCAN phonons and stiffness of the unstrained crystal, in VASP (32 atoms): 3,924 s on 32 vCPUs (AMD EPYC).", "r²SCAN phonons and stiffness of the strained crystal, in VASP (32 atoms): 16,791 s on 32 vCPUs (AMD EPYC).", "PBEsol relaxation of the crystal, in VASP (2 atoms): 159 s on 16 vCPUs (AMD EPYC).", "PBEsol relaxations along the path, in VASP, 6 runs (2 atoms): 710 to 1,877 s each on 16 vCPUs (AMD EPYC, Intel Xeon).", "RPBE relaxation of the crystal, in VASP (2 atoms): 196 s on 16 vCPUs (AMD EPYC).", "RPBE relaxations along the path, in VASP, 5 runs (2 atoms): 1,045 to 2,813 s each on 16 vCPUs (AMD EPYC)."]}